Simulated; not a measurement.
{"formula": "Ba2Ta2TeO10", "space_group": "Pbca", "property": "Bader charges", "method": {"name": "r²SCAN, with Bader's analysis of the density", "program": "our DFT code", "known_error": "In our tests on over 100 crystals, our DFT code's and VASP's mean charges of an element differed by 0.01 e in the median, and by about 0.3 e at most, in perchlorates, where our DFT code's match a calculation with all the electrons."}, "notes": ["Sites are numbered by element in the order of the structure's list, and are given only where an element's atoms differ by 0.05 e or more.", "A Bader charge is not an oxidation state: in a salt it's usually smaller, and in an alloy it also counts how the atoms share the space.", "Our own script averages the atoms' charges, and gives any maximum of the density on a bond between two like atoms of a non-metal or metalloid to those atoms.", "The values leave out spin–orbit coupling.", "The remaining notes are on the crystal's structure and ground state.", "In a wide-gap oxide of Ti, V, Nb, Ta, Mo or W, the gap in r²SCAN is typically 0 to 15% below the measured edge of absorption, by our tests."], "values": {"mean_charges_e": {"Ba": 1.69, "Ta": 2.95, "Te": 3.46, "O": -1.27}, "charges_of_unlike_sites_e": {"O1": -1.31, "O2": -1.28, "O3": -1.29, "O4": -1.2, "O5": -1.29}, "mean_basin_volumes_Å3": {"Ba": 24.9, "Ta": 9.3, "Te": 8.4, "O": 14.9}}, "structure": {"cell": {"a": 7.225, "b": 12.56, "c": 9.973}, "sites": [["Ba", "8c", 0.0132, 0.1424, 0.3899], ["Ta", "8c", 0.2031, 0.1042, 0.7546], ["Te", "4a", 0, 0, 0], ["O", "8c", 0.0552, 0.5829, 0.8305], ["O", "8c", 0.081, 0.1376, 0.9318], ["O", "8c", 0.122, 0.5541, 0.3461], ["O", "8c", 0.2199, 0.2421, 0.7045], ["O", "8c", 0.2327, 0.5151, 0.595]], "relaxed_in": "r²SCAN", "starting_structure": "a guess, made by putting other elements into another crystal's structure, and relaxing or resizing it with learned potentials"}, "ground_state": {"method": "r²SCAN", "program": "our DFT code", "energy_above_hull_meV_per_atom": 0, "magnetic_order": "none"}, "run_times": {"this_property": ["Our DFT code, r²SCAN single point with Bader charges (60 atoms, 54 k-points): 34 s on 16 vCPUs (AMD EPYC)."]}}